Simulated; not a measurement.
{"series": "Thermal ALD from MoBr4 and SiH4", "what_changes": "the film or its face", "about": "These values are gathered from the members' own records, and the series may have further members that aren't given here. A pair of members is compared in the methods that have both. The methods disagree on it if two put it in opposite orders, each by more than any stated margin, and it's otherwise too close to tell if one is within that margin. Signs are counted likewise. A percentage is null where the mean size is within the margin. Agreement between methods doesn't show that they're right.", "quantities": [{"quantity": "the lowest temperature at which the film grows, limited or not, in K", "methods_and_checks": ["Our own mean-field simulations of thermal ALD on one face of the film, every 25 °C from 50 to 650 °C, with rate constants from plane-wave DFT: rev-vdW-DF2's structures and vibrations, and each functional's single points. Doses are 10 Pa of the precursor for 2 s and 100 Pa of each co-reactant for 10 s. optB88-vdW is close kin to rev-vdW-DF2, and RPBE has no dispersion, which can give a molecule a false barrier to landing. The model has only the film's own surface and buries free carbon only where a quantity says so, so it can miss the decomposition that ends a real window. It assumes that by-products never return, so that an uphill cycle can run, that a dose of Si or B limits itself, and that just one layer of a compound film can react in a cycle, and mixes freely. It also assumes that H and a co-reactant's own species don't crowd the precursor's, though in DFT's layers they do. Many windows rest on that, so a note gives rev-vdW-DF2's value with shared crowding where it differs. Each cycle has its own list of steps, whose choice can change a carbon-bearing precursor's growth hundreds of times, and decide whether there is any. A full layer can jam, since a step's products need their whole size in it, which can give a false lack of growth. Growth can be very sensitive to those sizes: making one residue 7% smaller cut one cycle's a hundredfold, and giving fragments that differ only in H their own sizes, in place of one, moved some onsets by over 200 K, in several functionals alike. Growth counts as the film's where it's near its composition, the precursor doesn't go on depositing with its residues, and no one foreign solid stays favoured, with over one atom a nm² of its foreign elements on the face, through all the doses (in unlimited growth, the precursor's) of the last cycle, or of most of the last ones where they swing. One usually is after some dose, so a real film may be impure. Growth doesn't count as self-limited where a longer dose of the precursor, or of a co-reactant with Al or Zn, was found to raise the deposit steeply, to several layers. All four functionals put every checked deposition from a halide, a carbonyl or RuO4 too far uphill, by about half of its enthalpy's mean size, so a lack of growth, or etching, may be false even where they agree. This model missed our pass mark against published processes (70% of each outcome right, and temperatures within 50 K, better than guessing their median and 75% in order). So did an earlier version, whose cases guided its changes. It ran at its own doses, on flat faces, and is fitted to no case, but wasn't built blind to any. Growth counted, self-limited or not, at any temperature that the paper tried, unless one foreign solid stayed favoured. The figures are rev-vdW-DF2's. Its new cases are too few for a pass. Of 6 processes that grew the metal, it grew it in 3, but all of those are just old cases with one more dose. In 6 that grew an oxide or a nitride, it grew no metal, but nothing else either. For 7 precursors, its temperatures of decomposition were a mean 219 K from the published ones (42% of the absolute temperature; +162 K with its sign), or 120 K (23%; +40 K) if their carbon can become graphite, against 85 K for guessing their median. Many of the published ones are only upper bounds, and one is disputed. On the old cases, which are no test of the changes, it grew the metal in 19 of the 24 that did (RPBE in 4, and rev-vdW-DF2 in 2 if every adsorbate crowds every other), and wrongly in 3 of the 11 that didn't. It was off by 78 K (16%; +58 K) in 18 lowest reported temperatures of growth, against 47 K for guessing, and by 267 K (50%; +255 K) in 8 of decomposition, or 126 K (24%; +37 K) with graphite, against 86 K. Temperatures outside 50 to 650 °C count as those ends, and without graphite 9 of the 15 precursors didn't decompose below 650 °C. Most of the processes that grew the metal burn the ligands of Ru, Rh or Ir, and none confirms the model's growth from a chloride, or of a silicide or an aluminide. The model also missed our pass mark on published processes for Co, Cu, Ni, Pt, W and four nitrides, with no silicide or aluminide among them. They were listed beforehand, but the model was then changed after runs on closely related cycles, and a few weren't calculated. In rev-vdW-DF2 it grew the metal in 13 of 15 that did (7 if every adsorbate crowds every other, and 4 in RPBE), though two of those were only a Cu precursor's own decomposition. The count stayed at 13 until more of nitrogen's steps were added, which made it 14, but that came after these results had been seen, so the gain is no test. It grew the metal in just 2 of 12 more that had been set aside as poorer tests. It grew a conducting nitride in 2 of 10 that did, and only from 450 °C. Of 28 that gave an oxide, another nitride or nothing, it wrongly grew the conductor in 11 (4 with that crowding), and nothing in 14. With O₂ or O₃ as the only co-reactant, all 12 processes of Co, Cu, Ni and W really gave oxides, but it gave the metal in 7. It was off by a mean 122 K (23% of the absolute temperature; +89 K with its sign) in 11 lowest reported temperatures of growth, most of all on the nitrides, against 79 K for guessing their median. In 11 temperatures of decomposition, many only bounds and none on Cu or Ni, it was off by 264 K (51%; +264 K), or 135 K (26%; +84 K) with graphite, against 66 K. Those figures count as 650 °C the 2 that didn't grow below that, and the 7 that didn't decompose (1 with graphite)."], "members": [{"member": "Mo(110)", "note": "With shared crowding, none. The cycles already deposit from 373 K in rev-vdW-DF2 (solid MoSi2), 423 K in r²SCAN+rVV10 (solid MoSi2), 373 K in optB88-vdW (solid Mo5Si3) and 323 K in RPBE (solid MoSi2), and only the favouring of that solid keeps this from counting. How much of it would form wasn't calculated. At 350 °C rev-vdW-DF2 favours solid Si after SiH4, by 2.70 eV an atom. The model keeps such atoms on top, for another dose to remove, so a real film may be less pure, or that solid. MoBr3 leaves as fast as its vapour pressure in the model allows at 400 °C in r²SCAN+rVV10. That rate is an upper bound, and the pressure can be several powers of ten off, so any etching, onset or end of growth there is unsure.", "rev-vdW-DF2": 573.0, "r²SCAN+rVV10": 623.0, "optB88-vdW": 523.0, "RPBE": 373.0}, {"member": "Mo₃Si(110)", "note": "None up to 923 K in rev-vdW-DF2, r²SCAN+rVV10, optB88-vdW and RPBE. Any metal from the precursor by itself grows at this compound face's rates, though it would soon cover the face, so such growth may be false. MoBr3 leaves as fast as its vapour pressure in the model allows at 400 °C in r²SCAN+rVV10. That rate is an upper bound, and the pressure can be several powers of ten off, so any etching, onset or end of growth there is unsure."}, {"member": "Mo₅Si₃(110)", "note": "None up to 923 K in rev-vdW-DF2, r²SCAN+rVV10, optB88-vdW and RPBE. Any metal from the precursor by itself grows at this compound face's rates, though it would soon cover the face, so such growth may be false. MoBr3 leaves as fast as its vapour pressure in the model allows at 350 to 450 °C in rev-vdW-DF2; 400 to 500 °C in r²SCAN+rVV10; 375 to 475 °C in optB88-vdW. That rate is an upper bound, and the pressure can be several powers of ten off, so any etching, onset or end of growth there is unsure."}, {"member": "hexagonal MoSi₂(10-11)", "note": "With shared crowding, 573 K. At 300 °C rev-vdW-DF2 favours solid MoBr2 after MoBr4, by 0.12 eV an atom. The model keeps such atoms on top, for another dose to remove, so a real film may be less pure, or that solid. Any metal from the precursor by itself grows at this compound face's rates, though it would soon cover the face, so such growth may be false. MoBr3 leaves as fast as its vapour pressure in the model allows at 400 °C in r²SCAN+rVV10. That rate is an upper bound, and the pressure can be several powers of ten off, so any etching, onset or end of growth there is unsure. At 75 °C in optB88-vdW, where no growth is given, Mo starts to deposit within 200 more cycles, though perhaps not as the pure film. A functional was run so long at one temperature at most, so growth may start late at others too. At 100 to 150 °C in rev-vdW-DF2; 175 °C in r²SCAN+rVV10 the cycles don't settle, but swing, and their mean is given. Such swings need the model's uniform layer, and may not be real. In rev-vdW-DF2 at 100 to 400 °C a dose converts or removes nearly all of the main solid in the one layer within reach, so with a deeper reach it might go on. Near or below the simulated amounts of Br*, DFT's layers rebuild the face or react, so their saturation is unsure, and a real face may go on reacting.", "r²SCAN+rVV10": 548.0, "RPBE": 648.0}, {"member": "tetragonal MoSi₂(110)", "note": "With shared crowding, 648 K. Any metal from the precursor by itself grows at this compound face's rates, though it would soon cover the face, so such growth may be false. MoBr3 leaves as fast as its vapour pressure in the model allows at 400 to 450 and 500 °C in r²SCAN+rVV10; 375 to 425 °C in optB88-vdW. That rate is an upper bound, and the pressure can be several powers of ten off, so any etching, onset or end of growth there is unsure. At 375 °C in optB88-vdW the cycles don't settle, but swing, and their mean is given. Such swings need the model's uniform layer, and may not be real. Whether the film grows up to 400 °C in rev-vdW-DF2 is reversed if a metal atom can join or leave the film with one halogen, as at a kink.", "rev-vdW-DF2": 698.0, "r²SCAN+rVV10": 773.0, "optB88-vdW": 648.0}, {"member": "tetragonal MoSi₂(112)", "note": "None up to 923 K in RPBE. With shared crowding, 748 K. At 350 °C rev-vdW-DF2 favours solid MoBr2 after MoBr4, by 0.09 eV an atom. The model keeps such atoms on top, for another dose to remove, so a real film may be less pure, or that solid. Any metal from the precursor by itself grows at this compound face's rates, though it would soon cover the face, so such growth may be false. MoBr3 leaves as fast as its vapour pressure in the model allows at 400 °C in r²SCAN+rVV10. That rate is an upper bound, and the pressure can be several powers of ten off, so any etching, onset or end of growth there is unsure. In rev-vdW-DF2 at 300 to 400 °C a dose converts or removes nearly all of the main solid in the one layer within reach, so with a deeper reach it might go on. Near or below the simulated amounts of Si*, DFT's layers rebuild the face or react, so their saturation is unsure, and a real face may go on reacting.", "rev-vdW-DF2": 573.0, "r²SCAN+rVV10": 598.0, "optB88-vdW": 598.0}]}, {"quantity": "the lowest temperature at which the precursor by itself goes on depositing its metal, or a carbide, nitride, oxide or phosphide of it, in K", "methods_and_checks": ["Our own mean-field simulations of thermal ALD on one face of the film, every 25 °C from 50 to 650 °C, with rate constants from plane-wave DFT: rev-vdW-DF2's structures and vibrations, and each functional's single points. Doses are 10 Pa of the precursor for 2 s and 100 Pa of each co-reactant for 10 s. optB88-vdW is close kin to rev-vdW-DF2, and RPBE has no dispersion, which can give a molecule a false barrier to landing. The model has only the film's own surface and buries free carbon only where a quantity says so, so it can miss the decomposition that ends a real window. It assumes that by-products never return, so that an uphill cycle can run, that a dose of Si or B limits itself, and that just one layer of a compound film can react in a cycle, and mixes freely. It also assumes that H and a co-reactant's own species don't crowd the precursor's, though in DFT's layers they do. Many windows rest on that, so a note gives rev-vdW-DF2's value with shared crowding where it differs. Each cycle has its own list of steps, whose choice can change a carbon-bearing precursor's growth hundreds of times, and decide whether there is any. A full layer can jam, since a step's products need their whole size in it, which can give a false lack of growth. Growth can be very sensitive to those sizes: making one residue 7% smaller cut one cycle's a hundredfold, and giving fragments that differ only in H their own sizes, in place of one, moved some onsets by over 200 K, in several functionals alike. Growth counts as the film's where it's near its composition, the precursor doesn't go on depositing with its residues, and no one foreign solid stays favoured, with over one atom a nm² of its foreign elements on the face, through all the doses (in unlimited growth, the precursor's) of the last cycle, or of most of the last ones where they swing. One usually is after some dose, so a real film may be impure. Growth doesn't count as self-limited where a longer dose of the precursor, or of a co-reactant with Al or Zn, was found to raise the deposit steeply, to several layers. All four functionals put every checked deposition from a halide, a carbonyl or RuO4 too far uphill, by about half of its enthalpy's mean size, so a lack of growth, or etching, may be false even where they agree. This model missed our pass mark against published processes (70% of each outcome right, and temperatures within 50 K, better than guessing their median and 75% in order). So did an earlier version, whose cases guided its changes. It ran at its own doses, on flat faces, and is fitted to no case, but wasn't built blind to any. Growth counted, self-limited or not, at any temperature that the paper tried, unless one foreign solid stayed favoured. The figures are rev-vdW-DF2's. Its new cases are too few for a pass. Of 6 processes that grew the metal, it grew it in 3, but all of those are just old cases with one more dose. In 6 that grew an oxide or a nitride, it grew no metal, but nothing else either. For 7 precursors, its temperatures of decomposition were a mean 219 K from the published ones (42% of the absolute temperature; +162 K with its sign), or 120 K (23%; +40 K) if their carbon can become graphite, against 85 K for guessing their median. Many of the published ones are only upper bounds, and one is disputed. On the old cases, which are no test of the changes, it grew the metal in 19 of the 24 that did (RPBE in 4, and rev-vdW-DF2 in 2 if every adsorbate crowds every other), and wrongly in 3 of the 11 that didn't. It was off by 78 K (16%; +58 K) in 18 lowest reported temperatures of growth, against 47 K for guessing, and by 267 K (50%; +255 K) in 8 of decomposition, or 126 K (24%; +37 K) with graphite, against 86 K. Temperatures outside 50 to 650 °C count as those ends, and without graphite 9 of the 15 precursors didn't decompose below 650 °C. Most of the processes that grew the metal burn the ligands of Ru, Rh or Ir, and none confirms the model's growth from a chloride, or of a silicide or an aluminide. The model also missed our pass mark on published processes for Co, Cu, Ni, Pt, W and four nitrides, with no silicide or aluminide among them. They were listed beforehand, but the model was then changed after runs on closely related cycles, and a few weren't calculated. In rev-vdW-DF2 it grew the metal in 13 of 15 that did (7 if every adsorbate crowds every other, and 4 in RPBE), though two of those were only a Cu precursor's own decomposition. The count stayed at 13 until more of nitrogen's steps were added, which made it 14, but that came after these results had been seen, so the gain is no test. It grew the metal in just 2 of 12 more that had been set aside as poorer tests. It grew a conducting nitride in 2 of 10 that did, and only from 450 °C. Of 28 that gave an oxide, another nitride or nothing, it wrongly grew the conductor in 11 (4 with that crowding), and nothing in 14. With O₂ or O₃ as the only co-reactant, all 12 processes of Co, Cu, Ni and W really gave oxides, but it gave the metal in 7. It was off by a mean 122 K (23% of the absolute temperature; +89 K with its sign) in 11 lowest reported temperatures of growth, most of all on the nitrides, against 79 K for guessing their median. In 11 temperatures of decomposition, many only bounds and none on Cu or Ni, it was off by 264 K (51%; +264 K), or 135 K (26%; +84 K) with graphite, against 66 K. Those figures count as 650 °C the 2 that didn't grow below that, and the 7 that didn't decompose (1 with graphite)."], "members": [{"member": "Mo(110)", "note": "None up to 923 K in RPBE.", "rev-vdW-DF2": 723.0, "r²SCAN+rVV10": 823.0, "optB88-vdW": 748.0}, {"member": "Mo₃Si(110)", "note": "None up to 923 K in r²SCAN+rVV10 and RPBE. Any metal from the precursor by itself grows at this compound face's rates, though it would soon cover the face, so such growth may be false. MoBr3 leaves as fast as its vapour pressure in the model allows at 400 °C in r²SCAN+rVV10. That rate is an upper bound, and the pressure can be several powers of ten off, so any etching, onset or end of growth there is unsure.", "rev-vdW-DF2": 648.0, "optB88-vdW": 698.0}, {"member": "Mo₅Si₃(110)", "note": "None up to 923 K in RPBE. Any metal from the precursor by itself grows at this compound face's rates, though it would soon cover the face, so such growth may be false. MoBr3 leaves as fast as its vapour pressure in the model allows at 400 °C in r²SCAN+rVV10. That rate is an upper bound, and the pressure can be several powers of ten off, so any etching, onset or end of growth there is unsure.", "rev-vdW-DF2": 823.0, "r²SCAN+rVV10": 873.0, "optB88-vdW": 798.0}, {"member": "hexagonal MoSi₂(10-11)", "note": "None up to 923 K in r²SCAN+rVV10 and RPBE. Any metal from the precursor by itself grows at this compound face's rates, though it would soon cover the face, so such growth may be false. MoBr3 leaves as fast as its vapour pressure in the model allows at 400 °C in r²SCAN+rVV10. That rate is an upper bound, and the pressure can be several powers of ten off, so any etching, onset or end of growth there is unsure. Near or below the simulated amounts of Br*, DFT's layers rebuild the face or react, so their saturation is unsure, and a real face may go on reacting.", "rev-vdW-DF2": 648.0, "optB88-vdW": 698.0}, {"member": "tetragonal MoSi₂(110)", "note": "None up to 923 K in r²SCAN+rVV10. Any metal from the precursor by itself grows at this compound face's rates, though it would soon cover the face, so such growth may be false. MoBr3 leaves as fast as its vapour pressure in the model allows at 400 °C in r²SCAN+rVV10. That rate is an upper bound, and the pressure can be several powers of ten off, so any etching, onset or end of growth there is unsure.", "rev-vdW-DF2": 798.0, "optB88-vdW": 798.0, "RPBE": 648.0}, {"member": "tetragonal MoSi₂(112)", "note": "None up to 923 K in r²SCAN+rVV10. Any metal from the precursor by itself grows at this compound face's rates, though it would soon cover the face, so such growth may be false. MoBr3 leaves as fast as its vapour pressure in the model allows at 400 °C in r²SCAN+rVV10. That rate is an upper bound, and the pressure can be several powers of ten off, so any etching, onset or end of growth there is unsure.", "rev-vdW-DF2": 798.0, "optB88-vdW": 848.0, "RPBE": 923.0}], "agreement": {"margin": 25.0, "all methods but RPBE": {"on_each_member's_sign": {"agree": 6, "disagree": 0}, "on_each_pair's_order": {"agree": 11, "disagree": 0, "too_close_to_tell": 4}}, "all methods": {"on_each_member's_sign": {"agree": 6, "disagree": 0}, "on_each_pair's_order": {"agree": 11, "disagree": 0, "too_close_to_tell": 4}}, "optB88-vdW against rev-vdW-DF2": {"on_each_member's_sign": {"agree": 6, "disagree": 0}, "on_each_pair's_order": {"agree": 11, "disagree": 0, "too_close_to_tell": 4}, "mean_difference": 25.0, "mean_absolute_difference_as_percent_of_the_mean_size": 4.5, "mean_absolute_difference_in_changes_between_members_as_percent_of_their_mean_size": 39.3}, "r²SCAN+rVV10 against rev-vdW-DF2": {"on_each_member's_sign": {"agree": 2, "disagree": 0}, "on_each_pair's_order": {"agree": 1, "disagree": 0}, "mean_difference": 75.0, "mean_absolute_difference_as_percent_of_the_mean_size": 9.7, "mean_absolute_difference_in_changes_between_members_as_percent_of_their_mean_size": 50.0}, "RPBE against rev-vdW-DF2": {"on_each_member's_sign": {"agree": 2, "disagree": 0}, "on_each_pair's_order": {"agree": 0, "disagree": 0, "too_close_to_tell": 1}, "mean_difference": -12.5, "mean_absolute_difference_as_percent_of_the_mean_size": 17.2, "mean_absolute_difference_in_changes_between_members_as_percent_of_their_mean_size": null}}}, {"quantity": "the width of the film's window of self-limited growth up to 400 °C, in K (25 for each temperature in it)", "methods_and_checks": ["Our own mean-field simulations of thermal ALD on one face of the film, every 25 °C from 50 to 650 °C, with rate constants from plane-wave DFT: rev-vdW-DF2's structures and vibrations, and each functional's single points. Doses are 10 Pa of the precursor for 2 s and 100 Pa of each co-reactant for 10 s. optB88-vdW is close kin to rev-vdW-DF2, and RPBE has no dispersion, which can give a molecule a false barrier to landing. The model has only the film's own surface and buries free carbon only where a quantity says so, so it can miss the decomposition that ends a real window. It assumes that by-products never return, so that an uphill cycle can run, that a dose of Si or B limits itself, and that just one layer of a compound film can react in a cycle, and mixes freely. It also assumes that H and a co-reactant's own species don't crowd the precursor's, though in DFT's layers they do. Many windows rest on that, so a note gives rev-vdW-DF2's value with shared crowding where it differs. Each cycle has its own list of steps, whose choice can change a carbon-bearing precursor's growth hundreds of times, and decide whether there is any. A full layer can jam, since a step's products need their whole size in it, which can give a false lack of growth. Growth can be very sensitive to those sizes: making one residue 7% smaller cut one cycle's a hundredfold, and giving fragments that differ only in H their own sizes, in place of one, moved some onsets by over 200 K, in several functionals alike. Growth counts as the film's where it's near its composition, the precursor doesn't go on depositing with its residues, and no one foreign solid stays favoured, with over one atom a nm² of its foreign elements on the face, through all the doses (in unlimited growth, the precursor's) of the last cycle, or of most of the last ones where they swing. One usually is after some dose, so a real film may be impure. Growth doesn't count as self-limited where a longer dose of the precursor, or of a co-reactant with Al or Zn, was found to raise the deposit steeply, to several layers. All four functionals put every checked deposition from a halide, a carbonyl or RuO4 too far uphill, by about half of its enthalpy's mean size, so a lack of growth, or etching, may be false even where they agree. This model missed our pass mark against published processes (70% of each outcome right, and temperatures within 50 K, better than guessing their median and 75% in order). So did an earlier version, whose cases guided its changes. It ran at its own doses, on flat faces, and is fitted to no case, but wasn't built blind to any. Growth counted, self-limited or not, at any temperature that the paper tried, unless one foreign solid stayed favoured. The figures are rev-vdW-DF2's. Its new cases are too few for a pass. Of 6 processes that grew the metal, it grew it in 3, but all of those are just old cases with one more dose. In 6 that grew an oxide or a nitride, it grew no metal, but nothing else either. For 7 precursors, its temperatures of decomposition were a mean 219 K from the published ones (42% of the absolute temperature; +162 K with its sign), or 120 K (23%; +40 K) if their carbon can become graphite, against 85 K for guessing their median. Many of the published ones are only upper bounds, and one is disputed. On the old cases, which are no test of the changes, it grew the metal in 19 of the 24 that did (RPBE in 4, and rev-vdW-DF2 in 2 if every adsorbate crowds every other), and wrongly in 3 of the 11 that didn't. It was off by 78 K (16%; +58 K) in 18 lowest reported temperatures of growth, against 47 K for guessing, and by 267 K (50%; +255 K) in 8 of decomposition, or 126 K (24%; +37 K) with graphite, against 86 K. Temperatures outside 50 to 650 °C count as those ends, and without graphite 9 of the 15 precursors didn't decompose below 650 °C. Most of the processes that grew the metal burn the ligands of Ru, Rh or Ir, and none confirms the model's growth from a chloride, or of a silicide or an aluminide. The model also missed our pass mark on published processes for Co, Cu, Ni, Pt, W and four nitrides, with no silicide or aluminide among them. They were listed beforehand, but the model was then changed after runs on closely related cycles, and a few weren't calculated. In rev-vdW-DF2 it grew the metal in 13 of 15 that did (7 if every adsorbate crowds every other, and 4 in RPBE), though two of those were only a Cu precursor's own decomposition. The count stayed at 13 until more of nitrogen's steps were added, which made it 14, but that came after these results had been seen, so the gain is no test. It grew the metal in just 2 of 12 more that had been set aside as poorer tests. It grew a conducting nitride in 2 of 10 that did, and only from 450 °C. Of 28 that gave an oxide, another nitride or nothing, it wrongly grew the conductor in 11 (4 with that crowding), and nothing in 14. With O₂ or O₃ as the only co-reactant, all 12 processes of Co, Cu, Ni and W really gave oxides, but it gave the metal in 7. It was off by a mean 122 K (23% of the absolute temperature; +89 K with its sign) in 11 lowest reported temperatures of growth, most of all on the nitrides, against 79 K for guessing their median. In 11 temperatures of decomposition, many only bounds and none on Cu or Ni, it was off by 264 K (51%; +264 K), or 135 K (26%; +84 K) with graphite, against 66 K. Those figures count as 650 °C the 2 that didn't grow below that, and the 7 that didn't decompose (1 with graphite)."], "members": [{"member": "Mo(110)", "note": "With shared crowding, 0 K. At 350 °C rev-vdW-DF2 favours solid Si after SiH4, by 2.70 eV an atom. The model keeps such atoms on top, for another dose to remove, so a real film may be less pure, or that solid. MoBr3 leaves as fast as its vapour pressure in the model allows at 400 °C in r²SCAN+rVV10. That rate is an upper bound, and the pressure can be several powers of ten off, so any etching, onset or end of growth there is unsure.", "rev-vdW-DF2": 125.0, "r²SCAN+rVV10": 75.0, "optB88-vdW": 175.0, "RPBE": 325.0}, {"member": "Mo₃Si(110)", "note": "Any metal from the precursor by itself grows at this compound face's rates, though it would soon cover the face, so such growth may be false. MoBr3 leaves as fast as its vapour pressure in the model allows at 400 °C in r²SCAN+rVV10. That rate is an upper bound, and the pressure can be several powers of ten off, so any etching, onset or end of growth there is unsure.", "rev-vdW-DF2": 0.0, "r²SCAN+rVV10": 0.0, "optB88-vdW": 0.0, "RPBE": 0.0}, {"member": "Mo₅Si₃(110)", "note": "Any metal from the precursor by itself grows at this compound face's rates, though it would soon cover the face, so such growth may be false. MoBr3 leaves as fast as its vapour pressure in the model allows at 350 to 450 °C in rev-vdW-DF2; 400 to 500 °C in r²SCAN+rVV10; 375 to 475 °C in optB88-vdW. That rate is an upper bound, and the pressure can be several powers of ten off, so any etching, onset or end of growth there is unsure.", "rev-vdW-DF2": 0.0, "r²SCAN+rVV10": 0.0, "optB88-vdW": 0.0, "RPBE": 0.0}, {"member": "hexagonal MoSi₂(10-11)", "note": "With shared crowding, 125 K. At 300 °C rev-vdW-DF2 favours solid MoBr2 after MoBr4, by 0.12 eV an atom. The model keeps such atoms on top, for another dose to remove, so a real film may be less pure, or that solid. Any metal from the precursor by itself grows at this compound face's rates, though it would soon cover the face, so such growth may be false. MoBr3 leaves as fast as its vapour pressure in the model allows at 400 °C in r²SCAN+rVV10. That rate is an upper bound, and the pressure can be several powers of ten off, so any etching, onset or end of growth there is unsure. At 75 °C in optB88-vdW, where no growth is given, Mo starts to deposit within 200 more cycles, though perhaps not as the pure film. A functional was run so long at one temperature at most, so growth may start late at others too. At 100 to 150 °C in rev-vdW-DF2; 175 °C in r²SCAN+rVV10 the cycles don't settle, but swing, and their mean is given. Such swings need the model's uniform layer, and may not be real. In rev-vdW-DF2 at 100 to 400 °C a dose converts or removes nearly all of the main solid in the one layer within reach, so with a deeper reach it might go on. Near or below the simulated amounts of Br*, DFT's layers rebuild the face or react, so their saturation is unsure, and a real face may go on reacting.", "r²SCAN+rVV10": 150.0, "RPBE": 50.0}, {"member": "tetragonal MoSi₂(110)", "note": "With shared crowding, 50 K. Any metal from the precursor by itself grows at this compound face's rates, though it would soon cover the face, so such growth may be false. MoBr3 leaves as fast as its vapour pressure in the model allows at 400 to 450 and 500 °C in r²SCAN+rVV10; 375 to 425 °C in optB88-vdW. That rate is an upper bound, and the pressure can be several powers of ten off, so any etching, onset or end of growth there is unsure. At 375 °C in optB88-vdW the cycles don't settle, but swing, and their mean is given. Such swings need the model's uniform layer, and may not be real. Whether the film grows up to 400 °C in rev-vdW-DF2 is reversed if a metal atom can join or leave the film with one halogen, as at a kink.", "rev-vdW-DF2": 0.0, "r²SCAN+rVV10": 0.0, "optB88-vdW": 50.0}, {"member": "tetragonal MoSi₂(112)", "note": "With shared crowding, 0 K. At 350 °C rev-vdW-DF2 favours solid MoBr2 after MoBr4, by 0.09 eV an atom. The model keeps such atoms on top, for another dose to remove, so a real film may be less pure, or that solid. Any metal from the precursor by itself grows at this compound face's rates, though it would soon cover the face, so such growth may be false. MoBr3 leaves as fast as its vapour pressure in the model allows at 400 °C in r²SCAN+rVV10. That rate is an upper bound, and the pressure can be several powers of ten off, so any etching, onset or end of growth there is unsure. In rev-vdW-DF2 at 300 to 400 °C a dose converts or removes nearly all of the main solid in the one layer within reach, so with a deeper reach it might go on. Near or below the simulated amounts of Si*, DFT's layers rebuild the face or react, so their saturation is unsure, and a real face may go on reacting.", "rev-vdW-DF2": 125.0, "r²SCAN+rVV10": 100.0, "optB88-vdW": 100.0, "RPBE": 0.0}]}]}